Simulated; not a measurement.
{"property": "how strain changes a point defect's energies", "host": "diamond", "formula": "C", "defect": "an interstitial C paired with an interstitial H", "symbol": "C_i–H_i", "method": "Plane-wave PAW DFT, in a supercell of 256 sites with one k-point away from Γ, Gaussian smearing of 0.01 eV and no symmetry, at 0 K and without vibrations, dispersion or spin–orbit coupling. Each charge starts from its own lowest site, structure and spin, which a search of many sites, rebonded shapes and random moves had found in r²SCAN and HSE06, without strain and with an older build. HSE06 relaxed the atoms to 0.005 eV/Å without strain, and to 0.01 at each strain of the series. DD-r²SCAN and r²SCAN each moved the atoms again, without strain. Each method has its own lattice and elastic constants, and its cutoff's middle is 510 eV in HSE06, 570 eV in DD-r²SCAN and 570 eV in r²SCAN. DD-r²SCAN is a dielectric-dependent global hybrid on r²SCAN, whose 17.3% of exact exchange is the inverse of r²SCAN's optical permittivity. G₀W₀ gives only the slope of the host's gap, on r²SCAN's orbitals and lattice and among 6×6×6 k-points. Each relaxed cell was searched for lower electronic states, with an open shell's net spin held. A strained one starts from the unstrained structure and magnetic order, so another form may come lower under strain. Dipoles come from the stress less the perfect supercell's, averaged over the defect's own symmetry. Charged formation energies have Kumagai and Oba's correction, with r²SCAN's static permittivity and its slope in the strain. Their dipoles take the band edge's own slope, in place of the program's estimated offset.", "known_error": "Against measurements, and as a share of their mean size, HSE06 missed the volumes of 12 dopants in Si, Ge, GaAs and diamond by 20% on average, the pressure shifts of 16 levels in Si, Ge, GaAs and InP by 19%, and the traceless dipoles of 6 defects in Si and diamond by 26%, with every clear sign right. Most of those levels' shifts are largely the band's own. No other host was checked, and so no oxide or nitride.", "definitions": "Strain and stress are positive in tension. The conventional cell's a lies along x and its b in the plane of x and y, and tensors are listed as xx, yy, zz, yz, xz and xy. The elastic dipole is minus the formation energy's slope in the strain, with the atoms' chemical potentials fixed. The relaxation volume is that energy's slope in the pressure, where 1 Å³ is 6.24 meV/GPa. It's the crystal's change of volume at a fixed number of sites. An atom's listed neighbours are only its nearest, and may leave out bonds that are over about a tenth longer. A charged defect's values depend on where its electrons go, and have the Fermi level tied to the valence band's top unless they name the conduction band. Where a strain splits either edge, dipoles and slopes take its mean, while the series takes the highest valence state and the lowest conduction one. Under biaxial strain the crystal is a film on the named plane with a free face, and under uniaxial stress a bar along the named direction with free sides, both by linear elasticity. Slopes are for the printed orientation under each equivalent plane or direction. The series takes at each sign the one that lowers the energy most, as if the defect could turn. Each charge is oriented and turned by itself, so the difference of two charges' printed slopes needn't be a level's.", "notes": [], "host_crystal": {"space_group": "Fd-3m", "a_b_c_Å": {"HSE06": [3.546, 3.546, 3.546], "DD-r²SCAN": [3.546, 3.546, 3.546], "r²SCAN": [3.56, 3.56, 3.56]}, "volume_per_atom_Å3": {"HSE06": 5.57, "DD-r²SCAN": 5.57, "r²SCAN": 5.64}, "bulk_modulus_GPa": {"HSE06": 470, "DD-r²SCAN": 471, "r²SCAN": 451}, "elastic_constants_in_HSE06_GPa": {"C11": 1138, "C12": 137, "C44": 609}, "band_gap_eV": {"HSE06": 5.33, "DD-r²SCAN": 5.62, "r²SCAN": 4.36}, "gap_under_pressure_meV_per_GPa": {"HSE06": 5.3, "DD-r²SCAN": 5.5, "r²SCAN": 5.2, "G₀W₀": 6.2}, "dipole_to_add_per_unit_charge_for_the_conduction_band_in_HSE06_eV": [2.5, 2.5, 2.5, 0.0, 0.0, 0.0]}, "states": [{"charge": 1, "net_spin_μB": 0, "structure_in_HSE06": {"point_group_within_0.04_Å": "m", "in_words": "One H lies between the sites, with 1 C at 1.01 Å. One C has 1 H at 1.01 Å and 3 C at 1.30 to 1.45 Å, and lies 0.69 Å from a site of C, which in the perfect crystal has 4 neighbours at a mean 1.53 Å. One C has 3 C at 1.30 to 1.42 Å, and lies 0.63 Å from a site of C, which in the perfect crystal has 4 neighbours at a mean 1.53 Å.", "nearest_atoms_Å": ["C -0.20 0.40 0.20", "C -0.32 -0.89 0.32", "H 0.52 0.48 -0.52", "C -1.26 -1.32 1.25", "C 0.61 -1.40 -0.61", "C 0.61 0.84 1.32", "C -1.32 0.84 -0.61"]}, "Bader_charges_and_volumes_in_HSE06": "H +0.02 e and 1.5 Å³; C +0.08 e and 4.6 Å³; C -0.17 e and 5.5 Å³", "elastic_dipole_eV": {"HSE06": [24.3, 60.2, 24.3, 2.4, 2.5, -2.4], "DD-r²SCAN": [24.4, 61.7, 24.4, 2.4, 2.7, -2.4], "r²SCAN": [23.9, 60.7, 23.9, 2.3, 2.6, -2.3]}, "relaxation_volume_Å3": {"HSE06": 12.4, "DD-r²SCAN": 12.5, "r²SCAN": 12.8}, "relaxation_volume_with_the_Fermi_level_at_the_conduction_band_Å3": {"HSE06": 13.2, "DD-r²SCAN": 13.4, "r²SCAN": 13.7}, "slopes_of_the_formation_energy": {"meV_per_%_of_biaxial_strain": {"(0 0 1), (1 0 0)": {"HSE06": -787, "DD-r²SCAN": -807, "r²SCAN": -795}, "(0 1 0)": {"HSE06": -341, "DD-r²SCAN": -350, "r²SCAN": -347}}, "meV_per_%_of_strain_under_uniaxial_stress": {"[1 1 0], [0 1 -1]": {"HSE06": -365, "DD-r²SCAN": -375, "r²SCAN": -369}, "[1 -1 0], [0 1 1]": {"HSE06": -414, "DD-r²SCAN": -424, "r²SCAN": -415}, "[1 0 -1]": {"HSE06": -143, "DD-r²SCAN": -147, "r²SCAN": -145}, "[1 0 1]": {"HSE06": -194, "DD-r²SCAN": -200, "r²SCAN": -198}}}}, {"charge": 0, "net_spin_μB": 1, "structure_in_HSE06": {"point_group_within_0.04_Å": "m", "in_words": "One H lies between the sites, with 1 C at 1.01 Å. One C has 1 H at 1.01 Å and 3 C at 1.31 to 1.44 Å, and lies 0.68 Å from a site of C, which in the perfect crystal has 4 neighbours at a mean 1.53 Å. One C has 3 C at 1.31 to 1.42 Å, and lies 0.65 Å from a site of C, which in the perfect crystal has 4 neighbours at a mean 1.53 Å. The largest moments, in μB, are 0.48 on C.", "nearest_atoms_Å": ["C 0.20 0.41 0.20", "C 0.31 -0.89 0.31", "H -0.51 0.48 -0.51", "C 1.25 -1.34 1.25", "C -0.62 -1.40 -0.62", "C -0.61 0.87 1.29", "C 1.29 0.87 -0.61"]}, "Bader_charges_and_volumes_in_HSE06": "H -0.02 e and 1.6 Å³; C +0.03 e and 4.6 Å³; C -0.12 e and 5.5 Å³", "elastic_dipole_eV": {"HSE06": [22.5, 65.1, 22.5, 2.1, 0.2, 2.1], "DD-r²SCAN": [22.6, 66.7, 22.6, 2.1, 0.1, 2.1], "r²SCAN": [22.1, 65.4, 22.1, 2.0, 0.1, 2.0]}, "relaxation_volume_Å3": {"HSE06": 12.5, "DD-r²SCAN": 12.7, "r²SCAN": 13.0}, "slopes_of_the_formation_energy": {"meV_per_%_of_biaxial_strain": {"(0 0 1), (1 0 0)": {"HSE06": -822, "DD-r²SCAN": -843, "r²SCAN": -828}, "(0 1 0)": {"HSE06": -294, "DD-r²SCAN": -304, "r²SCAN": -301}}, "meV_per_%_of_strain_under_uniaxial_stress": {"[1 1 0], [0 1 1]": {"HSE06": -428, "DD-r²SCAN": -438, "r²SCAN": -429}, "[1 -1 0], [0 1 -1]": {"HSE06": -385, "DD-r²SCAN": -396, "r²SCAN": -388}, "[1 0 -1]": {"HSE06": -143, "DD-r²SCAN": -149, "r²SCAN": -148}, "[1 0 1]": {"HSE06": -147, "DD-r²SCAN": -152, "r²SCAN": -149}}}}, {"charge": -1, "net_spin_μB": 0, "structure_in_HSE06": {"point_group_within_0.04_Å": "m", "in_words": "One H lies between the sites, with 1 C at 1.01 Å. One C has 1 H at 1.01 Å and 3 C at 1.31 to 1.44 Å, and lies 0.68 Å from a site of C, which in the perfect crystal has 4 neighbours at a mean 1.53 Å. One C has 3 C at 1.31 to 1.40 Å, and lies 0.65 Å from a site of C, which in the perfect crystal has 4 neighbours at a mean 1.53 Å.", "nearest_atoms_Å": ["C 0.20 0.41 0.20", "C 0.30 -0.89 0.30", "H -0.51 0.48 -0.51", "C 1.24 -1.34 1.24", "C -0.62 -1.40 -0.62", "C -0.61 0.90 1.28", "C 1.28 0.90 -0.61"]}, "Bader_charges_and_volumes_in_HSE06": "H -0.05 e and 1.6 Å³; C +0.00 e and 4.6 Å³; C -0.14 e and 5.5 Å³", "elastic_dipole_eV": {"HSE06": [20.7, 70.8, 20.7, 2.2, 1.5, 2.2], "DD-r²SCAN": [20.9, 72.7, 20.9, 2.2, 1.4, 2.2], "r²SCAN": [20.3, 71.6, 20.3, 2.1, 1.3, 2.1]}, "relaxation_volume_Å3": {"HSE06": 12.8, "DD-r²SCAN": 13.0, "r²SCAN": 13.3}, "relaxation_volume_with_the_Fermi_level_at_the_conduction_band_Å3": {"HSE06": 11.9, "DD-r²SCAN": 12.1, "r²SCAN": 12.4}, "slopes_of_the_formation_energy": {"meV_per_%_of_biaxial_strain": {"(0 0 1), (1 0 0)": {"HSE06": -866, "DD-r²SCAN": -889, "r²SCAN": -875}, "(0 1 0)": {"HSE06": -245, "DD-r²SCAN": -256, "r²SCAN": -252}}, "meV_per_%_of_strain_under_uniaxial_stress": {"[1 1 0], [0 1 1]": {"HSE06": -451, "DD-r²SCAN": -462, "r²SCAN": -453}, "[1 -1 0], [0 1 -1]": {"HSE06": -406, "DD-r²SCAN": -418, "r²SCAN": -410}, "[1 0 -1]": {"HSE06": -106, "DD-r²SCAN": -113, "r²SCAN": -112}, "[1 0 1]": {"HSE06": -136, "DD-r²SCAN": -140, "r²SCAN": -137}}}}], "levels": [{"transition": "(+1/0)", "above_the_valence_band_eV": {"HSE06": 1.07, "DD-r²SCAN": 1.07, "r²SCAN": 0.55}, "growth_of_its_distance_from_the_valence_band_meV_per_GPa": {"HSE06": 1, "DD-r²SCAN": 1, "r²SCAN": 1}, "growth_of_its_distance_from_the_conduction_band_meV_per_GPa": {"HSE06": 4, "DD-r²SCAN": 4, "r²SCAN": 4}}, {"transition": "(0/-1)", "above_the_valence_band_eV": {"HSE06": 4.24, "DD-r²SCAN": 4.48, "r²SCAN": 3.69}, "growth_of_its_distance_from_the_valence_band_meV_per_GPa": {"HSE06": 2, "DD-r²SCAN": 2, "r²SCAN": 2}, "growth_of_its_distance_from_the_conduction_band_meV_per_GPa": {"HSE06": 4, "DD-r²SCAN": 4, "r²SCAN": 3}}], "agreement_of_the_methods": "Each of the defect's volumes and slopes has 3 methods. Of the 24 that aren't close to zero, they agree on every sign, and their range is a median 3% of the largest size.", "series_in_HSE06": {"hydrostatic_pressure": {"volume_change_%": [-1.5, 0.0, 1.5], "pressure_GPa": [7.27, 0.0, -6.85], "band_gap_eV": [5.366, 5.328, 5.291], "charge_+1": {"change_in_formation_energy_meV": [551, 0, -536], "the_same_at_the_conduction_band_meV": [589, 0, -573], "mean_distance_from_H_to_its_1_nearest_C_Å": [1.008, 1.01, 1.012], "mean_distance_from_C_to_its_1_nearest_H_Å": [1.008, 1.01, 1.012], "mean_distance_from_C_to_its_3_nearest_C_Å": [1.365, 1.37, 1.375]}, "charge_0": {"change_in_formation_energy_meV": [557, 0, -544], "mean_distance_from_H_to_its_1_nearest_C_Å": [1.009, 1.011, 1.013], "mean_distance_from_C_to_its_1_nearest_H_Å": [1.009, 1.011, 1.013], "mean_distance_from_C_to_its_3_nearest_C_Å": [1.372, 1.377, 1.381]}, "charge_-1": {"change_in_formation_energy_meV": [569, 0, -555], "mean_distance_from_H_to_its_1_nearest_C_Å": [1.009, 1.011, 1.013], "mean_distance_from_C_to_its_1_nearest_H_Å": [1.009, 1.011, 1.013], "mean_distance_from_C_to_its_3_nearest_C_Å": [1.364, 1.369, 1.373]}, "(+1/0)_above_the_valence_band_eV": [1.075, 1.068, 1.061], "(0/-1)_above_the_valence_band_eV": [4.248, 4.236, 4.225]}, "biaxial_strain_on_(0 0 1)_unless_another_is_named": {"strain_%": [-2.0, -1.0, 0.0, 1.0, 2.0], "stress_GPa": [-26.73, -12.88, 0.0, 11.97, 23.08], "volume_change_per_unit_strain": 1.76, "band_gap_eV": [5.069, 5.2, 5.328, 4.952, 4.591], "rise_of_the_valence_top_beyond_its_mean_slope_meV": [146, 69, 0, 130, 254], "what_spin–orbit_coupling_would_add_to_that_rise_meV": [0, 0, 0, -5, -5], "charge_+1": {"plane": ["(0 1 0)", "(0 1 0)", null, "(0 0 1)", "(0 0 1)"], "change_in_formation_energy_meV": [844, 414, 0, -653, -1304], "the_same_at_the_conduction_band_meV": [585, 286, 0, -1029, -2041], "mean_distance_from_H_to_its_1_nearest_C_Å": [1.006, 1.008, 1.01, 1.013, 1.017], "mean_distance_from_C_to_its_1_nearest_H_Å": [1.006, 1.008, 1.01, 1.013, 1.017], "mean_distance_from_C_to_its_3_nearest_C_Å": [1.357, 1.364, 1.37, 1.375, 1.38]}, "charge_0": {"plane": ["(0 1 0)", "(0 1 0)", null, "(0 0 1)", "(0 0 1)"], "change_in_formation_energy_meV": [609, 299, 0, -811, -1602], "mean_distance_from_H_to_its_1_nearest_C_Å": [1.007, 1.009, 1.011, 1.014, 1.017], "mean_distance_from_C_to_its_1_nearest_H_Å": [1.007, 1.009, 1.011, 1.014, 1.017], "mean_distance_from_C_to_its_3_nearest_C_Å": [1.364, 1.37, 1.377, 1.382, 1.387]}, "charge_-1": {"plane": ["(0 1 0)", "(0 1 0)", null, "(0 0 1)", "(0 0 1)"], "change_in_formation_energy_meV": [366, 181, 0, -985, -1942], "mean_distance_from_H_to_its_1_nearest_C_Å": [1.006, 1.009, 1.011, 1.014, 1.016], "mean_distance_from_C_to_its_1_nearest_H_Å": [1.006, 1.009, 1.011, 1.014, 1.016], "mean_distance_from_C_to_its_3_nearest_C_Å": [1.357, 1.363, 1.369, 1.373, 1.378]}, "(+1/0)_above_the_valence_band_eV": [0.833, 0.953, 1.068, 0.91, 0.769], "(0/-1)_above_the_valence_band_eV": [3.994, 4.118, 4.236, 4.063, 3.897]}, "uniaxial_stress_along_[1 1 0]_unless_another_is_named": {"strain_%": [-1.0, 0.0, 1.0], "stress_GPa": [-12.67, 0.0, 11.93], "volume_change_per_unit_strain": 0.87, "band_gap_eV": [5.247, 5.328, 5.13], "rise_of_the_valence_top_beyond_its_mean_slope_meV": [52, 0, 63], "what_spin–orbit_coupling_would_add_to_that_rise_meV": [-4, 0, -4], "charge_+1": {"direction": ["[1 0 -1]", null, "[1 -1 0]"], "change_in_formation_energy_meV": [196, 0, -366], "the_same_at_the_conduction_band_meV": [115, 0, -564], "mean_distance_from_H_to_its_1_nearest_C_Å": [1.009, 1.01, 1.012], "mean_distance_from_C_to_its_1_nearest_H_Å": [1.009, 1.01, 1.012], "mean_distance_from_C_to_its_3_nearest_C_Å": [1.364, 1.37, 1.372]}, "charge_0": {"direction": ["[1 0 -1]", null, "[1 1 0]"], "change_in_formation_energy_meV": [144, 0, -428], "mean_distance_from_H_to_its_1_nearest_C_Å": [1.01, 1.011, 1.013], "mean_distance_from_C_to_its_1_nearest_H_Å": [1.01, 1.011, 1.013], "mean_distance_from_C_to_its_3_nearest_C_Å": [1.376, 1.377, 1.379]}, "charge_-1": {"direction": ["[1 0 -1]", null, "[1 1 0]"], "change_in_formation_energy_meV": [55, 0, -513], "mean_distance_from_H_to_its_1_nearest_C_Å": [1.01, 1.011, 1.013], "mean_distance_from_C_to_its_1_nearest_H_Å": [1.01, 1.011, 1.013], "mean_distance_from_C_to_its_3_nearest_C_Å": [1.368, 1.369, 1.371]}, "(+1/0)_above_the_valence_band_eV": [1.016, 1.068, 1.006], "(0/-1)_above_the_valence_band_eV": [4.147, 4.236, 4.151]}}, "run_times": ["HSE06 relaxation and search for lower states of the perfect supercell, in the DFT code (256 atoms): 982 s on 8 vCPUs (AMD EPYC).", "HSE06 relaxation and search for lower states, in the DFT code, 3 runs (258 atoms): 24 to 30 s each on one H200.", "HSE06 relaxations and searches for lower states under strain of the perfect supercell, in the DFT code, 4 runs (256 atoms): 34 to 77 s each on one H200.", "HSE06 relaxations and searches for lower states under strain of the perfect supercell, in the DFT code, 2 runs (256 atoms): 44 to 67 s each on one H100.", "HSE06 relaxations and searches for lower states under strain, in the DFT code, 3 runs (258 atoms): 125 to 145 s each on one H200.", "DD-r²SCAN relaxation and search for lower states of the perfect supercell, in the DFT code (256 atoms): 31 s on one H200.", "DD-r²SCAN relaxation and search for lower states, in the DFT code, 3 runs (258 atoms): 29 to 32 s each on one H200.", "r²SCAN relaxation and search for lower states of the perfect supercell, in the DFT code (256 atoms): 198 s on 8 vCPUs (AMD EPYC).", "r²SCAN relaxation and search for lower states, in the DFT code, 3 runs (258 atoms): 127 to 182 s each on 8 vCPUs (AMD EPYC, Intel Xeon)."]}